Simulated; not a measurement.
{"material": "P6₃mc BeO(10-10) on P4₂/mnm GeO₂(101)", "family": "junctions of semiconductors and insulators", "design": {"substrate": "GeO2", "film": "BeO", "fit": 1}, "method": "One abrupt interface between two stoichiometric slabs in vacuum, at 0 K, with the film strained to the substrate. Indices are on the axes of each space group's standard setting. Each crystal was relaxed beforehand in r²SCAN+rVV10 in VASP. The learned potential PET-MAD ranked its faces and endings, and with D3 chose the arrangement, and but for magnetic metals and some other magnets set the film's thinning and inner displacements and each slab's far face, which DFT holds as they are. r²SCAN+rVV10 in our DFT code (PAW, 480 eV, dipole correction) relaxed up to 6 Å on each side of the interface, and the same atoms of each slab alone, for up to three pairs of endings. The values are those of the pair with the highest work of separation less the cost of its two cuts, which is the potential's less what the bare slabs gain in DFT. Band edges are those of the unstrained bulk crystals in HSE06, plus any spin–orbit shift from r²SCAN in VASP, lined up by the atoms' potentials in each slab's middle, and followed to the interface along any field there.", "check_against_measurements": {"summary": "The valence offsets were compared with published measurements on 103 pairs, whatever face was measured, and the conduction offsets on 40, many of them derived from measured gaps. They were 0.91 and 0.93 eV off (root mean square). Half of the valence offsets were within 0.38 eV, but 19 missed by over 1 eV, and the worst by 3.9 eV. Sorted afterwards, those with a face that is said to be made neutral by a partly filled plane, or with a warning of a field, did no better than predicting no change, and those with a gap of over 6 eV were about 1.2 eV off. The work and the dipole are unchecked. About a fifth of the library was added after this comparison: most of its magnets, ordered alloys and semimetals, every crystal of over 24 atoms, and those with Pr, Nd or a noble gas.", "properties": {"valence offset": {"bar": "missed, with a mean error in a change of 0.92 eV, against a bar of 0.35 and 1.76 for predicting no change", "least_change_taken_as_resolved": "0.95 eV"}, "conduction offset": {"bar": "missed, with a mean error in a change of 0.70 eV, against a bar of 0.35 and 1.42 for predicting no change", "least_change_taken_as_resolved": "0.95 eV"}}}, "warnings": ["Nothing tests how far the two crystals would react in time, or whether this interface could be grown. Other faces, endings or oxygen contents can give very different values."], "substrate": {"formula": "GeO2", "space_group": "P4_2/mnm", "lattice_lengths_A": [4.4, 4.4, 2.875], "face": "(101)", "cells_in_the_ending": 1, "outer_planes_before_relaxing": "O₂, Ge₂ at 0.7 Å, O₂ at 1.5 Å, O₂ at 2.4 Å", "on_the_relaxed_bare_face": "each element's outermost atom lies at a depth of 0.0 Å for O and 0.9 Å for Ge", "hse06_gap_eV": 3.75, "r2scan_rvv10_gap_without_spin_orbit_coupling_eV": 2.51, "spin_orbit_coupling_included": true, "bare_ionisation_energy_eV": 8.63, "bare_electron_affinity_eV": 4.88}, "film": {"formula": "BeO", "space_group": "P6_3mc", "lattice_lengths_A": [2.689, 2.689, 4.366], "face": "(10-10)", "cells_in_the_ending": 1, "outer_planes_before_relaxing": "BeO, BeO at 0.8 Å, BeO at 2.3 Å", "on_the_relaxed_bare_face": "each element's outermost atom lies at a depth of 0.0 Å for O and 0.2 Å for Be", "note": "The lattice lengths are the unstrained crystal's, and the bare levels the strained film's.", "hse06_gap_eV": 9.59, "r2scan_rvv10_gap_without_spin_orbit_coupling_eV": 8.51, "spin_orbit_coupling_included": false, "bare_ionisation_energy_eV": 8.49, "bare_electron_affinity_eV": -1.1}, "fit": "2 cells of BeO(10-10) on 1 of GeO₂(101), with [0001] along [010], in 23.1 Å² and 104 atoms; the film is strained by +0.8% and −2.3% in the plane and +0.5% along its normal", "values": {"valence_offset_eV": -0.37, "conduction_offset_eV": 5.48, "work_of_separation_J_per_m2": 1.92, "shortest_distance_across_A": 1.59, "interface_dipole_eV": -0.51, "alignment": "straddling (type I), with the lower conduction edge in GeO₂ and the higher valence edge in GeO₂"}, "standard_errors": {}, "definitions": {"valence_offset_eV": "The film's valence edge less the substrate's.", "conduction_offset_eV": "The film's conduction edge less the substrate's.", "work_of_separation_J_per_m2": "The energy to part the interface into two relaxed slabs, with the film still strained.", "shortest_distance_across_A": "The shortest distance between an atom of the substrate and one of the film.", "interface_dipole_eV": "How far joining raises the film's levels against the substrate's, from where a common vacuum level puts them."}, "search": ["the learned potential PET-MAD, with D3's dispersion, relaxed 32 placings, and has a work of separation of 1.92 J/m² for this one", "GeO₂ ends, before relaxing and in one cell of its face, in O₂, Ge₂ at 0.7 Å, O₂ at 1.5 Å, O₂ at 2.4 Å", "BeO ends, before relaxing and in one cell of its face, in BeO, BeO at 0.8 Å, BeO at 2.3 Å"], "other_endings": [], "bonding": "shortest distance across 1.59 Å (Be–O, the film's atom first); contacts within 1.17 times their covalent radii and 0.7 Å of both atoms' shortest: Be–O 8.6 per nm² at 1.59–1.65 Å, O–Ge 4.3 per nm² at 2.09 Å", "structure": {"cell_A": [[4.4, 0.0, 0.0], [0.0, 5.256, 0.0], [0.0, 0.0, 48.0]], "symbols": "O O Ge Ge O O O O Ge Ge O O O O Ge Ge O O O O Ge Ge O O O O Ge Ge O O O O Ge Ge O O O O Ge Ge O O O O Ge Ge O O Be O Be O Be O Be O Be O Be O Be O Be O Be O Be O Be O Be O Be O Be O Be O Be O Be O Be O Be O Be O Be O Be O Be O Be O Be O Be O Be O Be O", "substrate_atoms": 48, "positions_from_the_learned_potential_A": [[1.47, 4.31, 6.7], [0.73, 1.68, 6.7], [0.38, 0.2, 7.57], [1.81, 2.83, 7.57], [2.98, 1.63, 8.25], [3.62, 4.26, 8.26], [1.28, 3.01, 9.3], [0.92, 0.39, 9.3], [4.36, 4.18, 9.98], [2.24, 1.55, 9.98], [3.08, 0.06, 10.73], [3.52, 2.69, 10.73], [1.35, 1.47, 11.65], [0.85, 4.1, 11.65], [0.0, 2.61, 12.39], [2.2, 5.24, 12.39], [3.06, 3.73, 13.13], [3.54, 1.11, 13.13], [1.34, 5.17, 14.07], [0.86, 2.54, 14.07], [0.0, 1.04, 14.8], [2.2, 3.66, 14.8], [3.06, 2.16, 15.54], [3.54, 4.79, 15.54], [1.34, 3.59, 16.47], [0.86, 0.97, 16.47], [0.0, 4.72, 17.21], [2.2, 2.09, 17.21], [3.06, 0.59, 17.94], [3.54, 3.22, 17.94], [1.34, 2.02, 18.88], [0.86, 4.65, 18.88], [0.0, 3.15, 19.61], [2.2, 0.52, 19.61], [3.04, 4.27, 20.34], [3.56, 1.64, 20.35], [1.36, 0.46, 21.29], [0.84, 3.09, 21.29], [0.0, 1.59, 22.02], [2.2, 4.2, 22.01], [3.03, 2.69, 22.74], [3.58, 0.05, 22.7], [1.36, 4.15, 23.72], [0.87, 1.5, 23.72], [4.36, 5.19, 24.37], [2.2, 2.6, 24.45], [3.13, 1.08, 25.08], [3.58, 3.69, 25.1], [0.62, 4.56, 41.06], [3.54, 4.56, 41.3], [2.98, 3.24, 40.65], [1.32, 3.24, 40.57], [0.75, 3.24, 38.95], [3.52, 3.24, 38.99], [2.98, 4.56, 38.22], [1.32, 4.56, 38.21], [0.77, 4.56, 36.66], [3.51, 4.56, 36.67], [2.97, 3.24, 35.88], [1.31, 3.24, 35.87], [0.77, 3.24, 34.32], [3.51, 3.24, 34.33], [2.97, 4.56, 33.54], [1.31, 4.56, 33.53], [0.77, 4.56, 31.98], [3.51, 4.56, 31.99], [2.97, 3.24, 31.2], [1.31, 3.24, 31.19], [0.77, 3.22, 29.63], [3.52, 3.26, 29.67], [2.97, 1.95, 28.88], [1.32, 1.92, 28.82], [0.75, 4.54, 27.29], [3.51, 4.64, 27.39], [3.06, 3.35, 26.63], [1.47, 3.08, 26.34], [0.62, 1.93, 41.06], [3.54, 1.93, 41.3], [2.98, 0.62, 40.65], [1.32, 0.61, 40.57], [0.75, 0.62, 38.95], [3.52, 0.61, 38.99], [2.98, 1.93, 38.22], [1.32, 1.93, 38.21], [0.77, 1.93, 36.66], [3.51, 1.93, 36.67], [2.97, 0.62, 35.88], [1.31, 0.61, 35.87], [0.77, 0.62, 34.32], [3.51, 0.61, 34.33], [2.97, 1.93, 33.54], [1.31, 1.93, 33.53], [0.77, 1.93, 31.98], [3.51, 1.93, 31.99], [2.97, 0.62, 31.2], [1.31, 0.61, 31.19], [0.77, 0.62, 29.63], [3.52, 0.63, 29.67], [2.96, 4.58, 28.91], [1.31, 4.53, 28.84], [0.76, 1.87, 27.21], [3.54, 1.99, 27.37], [2.83, 0.7, 26.6], [1.21, 0.52, 26.5]], "relaxed_positions_A": [[1.47, 4.31, 6.7], [0.73, 1.68, 6.7], [0.38, 0.2, 7.57], [1.81, 2.83, 7.57], [2.98, 1.63, 8.25], [3.62, 4.26, 8.26], [1.28, 3.01, 9.3], [0.92, 0.39, 9.3], [4.36, 4.18, 9.98], [2.24, 1.55, 9.98], [3.08, 0.06, 10.73], [3.52, 2.69, 10.73], [1.35, 1.47, 11.65], [0.85, 4.1, 11.65], [0.0, 2.61, 12.39], [2.2, 5.24, 12.39], [3.06, 3.73, 13.13], [3.54, 1.11, 13.13], [1.34, 5.17, 14.07], [0.86, 2.54, 14.07], [0.0, 1.04, 14.8], [2.2, 3.66, 14.8], [3.06, 2.16, 15.54], [3.54, 4.79, 15.54], [1.34, 3.59, 16.47], [0.86, 0.97, 16.47], [0.0, 4.72, 17.21], [2.2, 2.09, 17.21], [3.06, 0.59, 17.94], [3.54, 3.22, 17.94], [1.34, 2.02, 18.88], [0.86, 4.65, 18.88], [0.0, 3.15, 19.61], [2.2, 0.52, 19.61], [3.04, 4.26, 20.34], [3.56, 1.64, 20.34], [1.36, 0.46, 21.29], [0.85, 3.09, 21.29], [0.0, 1.59, 22.02], [2.2, 4.2, 22.01], [3.03, 2.68, 22.73], [3.58, 0.05, 22.7], [1.36, 4.15, 23.72], [0.87, 1.5, 23.72], [4.36, 5.19, 24.37], [2.2, 2.6, 24.44], [3.13, 1.07, 25.08], [3.58, 3.69, 25.1], [0.62, 4.55, 41.08], [3.54, 4.55, 41.32], [2.98, 3.24, 40.66], [1.32, 3.24, 40.59], [0.75, 3.24, 38.97], [3.52, 3.24, 39.01], [2.98, 4.55, 38.24], [1.32, 4.55, 38.22], [0.77, 4.55, 36.67], [3.52, 4.55, 36.68], [2.97, 3.24, 35.89], [1.32, 3.24, 35.88], [0.77, 3.24, 34.33], [3.52, 3.24, 34.34], [2.97, 4.55, 33.55], [1.32, 4.55, 33.54], [0.77, 4.55, 31.99], [3.52, 4.55, 32.0], [2.97, 3.24, 31.21], [1.32, 3.24, 31.2], [0.77, 3.22, 29.65], [3.52, 3.25, 29.68], [2.97, 1.94, 28.89], [1.32, 1.91, 28.83], [0.75, 4.53, 27.29], [3.5, 4.63, 27.39], [3.06, 3.34, 26.63], [1.47, 3.08, 26.34], [0.62, 1.92, 41.08], [3.54, 1.92, 41.32], [2.98, 0.61, 40.66], [1.32, 0.61, 40.59], [0.75, 0.61, 38.97], [3.52, 0.61, 39.01], [2.98, 1.92, 38.24], [1.32, 1.92, 38.22], [0.77, 1.92, 36.67], [3.52, 1.92, 36.68], [2.97, 0.61, 35.89], [1.32, 0.61, 35.88], [0.77, 0.61, 34.33], [3.52, 0.61, 34.34], [2.97, 1.92, 33.55], [1.32, 1.92, 33.54], [0.77, 1.92, 31.99], [3.52, 1.92, 32.0], [2.97, 0.61, 31.21], [1.32, 0.61, 31.2], [0.77, 0.61, 29.64], [3.51, 0.62, 29.68], [2.97, 4.57, 28.91], [1.31, 4.52, 28.84], [0.76, 1.86, 27.22], [3.54, 1.99, 27.37], [2.83, 0.69, 26.6], [1.21, 0.51, 26.5]], "largest_force_eV_per_A": 0.016}, "run_times": ["structure search with the learned potential PET-MAD and D3 (104 atoms): 260 s on 16 vCPUs (AMD EPYC).", "r²SCAN+rVV10 potentials and edges of a bulk crystal in our DFT code, 2 runs (4 to 6 atoms): 3 to 4 s each on 16 vCPUs (AMD EPYC).", "HSE06 band edges of a bulk crystal in our DFT code, 2 runs (4 to 6 atoms): 4 to 5 s each on 16 vCPUs (AMD EPYC).", "r²SCAN+rVV10 relaxation of a slab in our DFT code, 3 runs (48 to 104 atoms): 26 to 141 s each on 16 vCPUs (AMD EPYC).", "r²SCAN+rVV10 single point of a slab in our DFT code, 3 runs (48 to 104 atoms): 25 to 51 s each on 16 vCPUs (AMD EPYC)."]}